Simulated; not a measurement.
{"material": "I4/mcm BaTe₂(100) on I-42m Cu₂CdSnTe₄(101)", "family": "junctions of semiconductors and insulators", "design": {"substrate": "Cu2CdSnTe4", "film": "BaTe2", "fit": 1}, "method": "One abrupt interface between two stoichiometric slabs in vacuum, at 0 K, with the film strained to the substrate. Indices are on the axes of each space group's standard setting. Each crystal was relaxed beforehand in r²SCAN+rVV10 in VASP. The learned potential PET-MAD ranked its faces and endings, and with D3 chose the arrangement, and but for magnetic metals and some other magnets set the film's thinning and inner displacements and each slab's far face, which DFT holds as they are. r²SCAN+rVV10 in our DFT code (PAW, 480 eV, dipole correction) relaxed up to 6 Å on each side of the interface, and the same atoms of each slab alone, for up to three pairs of endings. The values are those of the pair with the highest work of separation less the cost of its two cuts, which is the potential's less what the bare slabs gain in DFT. Band edges are those of the unstrained bulk crystals in HSE06, plus any spin–orbit shift from r²SCAN in VASP, lined up by the atoms' potentials in each slab's middle, and followed to the interface along any field there.", "check_against_measurements": {"summary": "The valence offsets were compared with published measurements on 103 pairs, whatever face was measured, and the conduction offsets on 40, many of them derived from measured gaps. They were 0.91 and 0.93 eV off (root mean square). Half of the valence offsets were within 0.38 eV, but 19 missed by over 1 eV, and the worst by 3.9 eV. Sorted afterwards, those with a face that is said to be made neutral by a partly filled plane, or with a warning of a field, did no better than predicting no change, and those with a gap of over 6 eV were about 1.2 eV off. The work and the dipole are unchecked. About a fifth of the library was added after this comparison: most of its magnets, ordered alloys and semimetals, every crystal of over 24 atoms, and those with Pr, Nd or a noble gas.", "properties": {"valence offset": {"bar": "missed, with a mean error in a change of 0.92 eV, against a bar of 0.35 and 1.76 for predicting no change", "least_change_taken_as_resolved": "0.95 eV"}, "conduction offset": {"bar": "missed, with a mean error in a change of 0.70 eV, against a bar of 0.35 and 1.42 for predicting no change", "least_change_taken_as_resolved": "0.95 eV"}}}, "known_limit": "Our DFT code often warns that a k-mesh, which is shifted off Γ, lacks the crystal's symmetry. For 107 bulk crystals with that warning, the HSE06 gaps were within 0.1 eV of VASP's. Its effect on the slabs is untested.", "warnings": ["Spin–orbit coupling may close or invert Cu₂CdSnTe₄'s gap, which these edges don't allow for, so they may be out by a few tenths of an eV.", "Nothing tests how far the two crystals would react in time, or whether this interface could be grown. Other faces, endings or oxygen contents can give very different values."], "substrate": {"formula": "Cu2CdSnTe4", "space_group": "I-42m", "lattice_lengths_A": [6.214, 6.214, 12.35], "face": "(101)", "cells_in_the_ending": 1, "outer_planes_before_relaxing": "Te, Sn at 0.6 Å, Te at 1.2 Å, Cu at 2.0 Å", "on_the_relaxed_bare_face": "each element's outermost atom lies at a depth of 0.0 Å for Te, 1.0 Å for Sn, 1.8 Å for Cu and 3.2 Å for Cd", "hse06_gap_eV": 0.51, "r2scan_rvv10_gap_without_spin_orbit_coupling_eV": 0.17, "spin_orbit_coupling_included": true, "bare_ionisation_energy_eV": 5.12, "bare_electron_affinity_eV": 4.61}, "film": {"formula": "BaTe2", "space_group": "I4/mcm", "lattice_lengths_A": [7.206, 7.206, 8.941], "face": "(100)", "cells_in_the_ending": 1, "outer_planes_before_relaxing": "Te₂, Ba₂ at 1.0 Å, Te₂ at 2.0 Å", "on_the_relaxed_bare_face": "each element's outermost atom lies at a depth of 0.0 Å for Te and 1.2 Å for Ba", "note": "The lattice lengths are the unstrained crystal's, and the bare levels the strained film's.", "hse06_gap_eV": 1.08, "r2scan_rvv10_gap_without_spin_orbit_coupling_eV": 0.75, "spin_orbit_coupling_included": true, "bare_ionisation_energy_eV": 4.55, "bare_electron_affinity_eV": 3.47}, "fit": "2 cells of BaTe₂(100) on 3 of Cu₂CdSnTe₄(101), with [01-1] along [1-3-1], in 128.9 Å² and 180 atoms; the film is strained by +4.2% and −4.1% in the plane and +0.5% along its normal", "values": {"valence_offset_eV": -0.17, "conduction_offset_eV": 0.4, "work_of_separation_J_per_m2": 0.71, "shortest_distance_across_A": 2.84, "interface_dipole_eV": -0.75, "alignment": "straddling (type I), with the lower conduction edge in Cu₂CdSnTe₄ and the higher valence edge in Cu₂CdSnTe₄"}, "standard_errors": {}, "definitions": {"valence_offset_eV": "The film's valence edge less the substrate's.", "conduction_offset_eV": "The film's conduction edge less the substrate's.", "work_of_separation_J_per_m2": "The energy to part the interface into two relaxed slabs, with the film still strained.", "shortest_distance_across_A": "The shortest distance between an atom of the substrate and one of the film.", "interface_dipole_eV": "How far joining raises the film's levels against the substrate's, from where a common vacuum level puts them."}, "search": ["the learned potential PET-MAD, with D3's dispersion, relaxed 32 placings of 2 pairs of endings, and has a work of separation of 0.69 J/m² for this one", "Cu₂CdSnTe₄ ends, before relaxing and in one cell of its face, in Te, Sn at 0.6 Å, Te at 1.2 Å, Cu at 2.0 Å", "BaTe₂ ends, before relaxing and in one cell of its face, in Te₂, Ba₂ at 1.0 Å, Te₂ at 2.0 Å"], "other_endings": ["in the same DFT with Cu₂CdSnTe₄ ending in Cu, Te at 0.8 Å, Cd at 1.4 Å, Te at 2.0 Å, which ranks 0.08 J/m² behind: valence offset −0.07 eV, conduction offset +0.50 eV, dipole −0.71 eV and work of separation 0.66 J/m², with a bare ionisation energy of 5.19 eV for Cu₂CdSnTe₄ and Te–Cu nearest across (its joined cell's furthest atom, of Cu, moved 1.00 Å; less sure, for a rearranged bare slab)"], "bonding": "shortest distance across 2.84 Å (Te–Sn, the film's atom first); contacts within 1.17 times their covalent radii and 0.7 Å of both atoms' shortest: Te–Sn 3.1 per nm² at 2.84–3.13 Å, Te–Te 0.8 per nm² at 3.23 Å, Ba–Te 5.4 per nm² at 3.33–3.76 Å", "structure": {"cell_A": [[9.32, 6.913, 0.0], [-9.32, 6.913, 0.0], [0.0, 0.0, 60.48]], "symbols": "Cu Te Cd Te Cu Te Sn Te Cu Te Cd Te Cu Te Sn Te Cu Te Cd Te Cu Te Sn Te Cu Te Cd Te Cu Te Sn Te Cu Te Cd Te Cu Te Sn Te Cu Te Cd Te Cu Te Sn Te Cu Te Cd Te Cu Te Sn Te Cu Te Cd Te Cu Te Sn Te Cu Te Cd Te Cu Te Sn Te Cu Te Cd Te Cu Te Sn Te Cu Te Cd Te Cu Te Sn Te Cu Te Cd Te Cu Te Sn Te Te Te Ba Ba Te Te Te Te Ba Ba Te Te Te Te Ba Ba Te Te Te Te Ba Ba Te Te Te Te Ba Ba Te Te Te Te Ba Ba Te Te Te Te Ba Ba Te Te Te Te Ba Ba Te Te Te Te Ba Ba Te Te Te Te Ba Ba Te Te Te Te Ba Ba Te Te Te Te Ba Ba Te Te Te Te Ba Ba Te Te Te Te Ba Ba Te Te", "substrate_atoms": 96, "positions_from_the_learned_potential_A": [[0.28, 12.81, 7.75], [-1.06, 7.3, 6.89], [3.71, 9.01, 8.45], [-4.8, 4.84, 8.76], [-6.44, 6.87, 9.28], [1.51, 8.65, 10.19], [0.03, 10.96, 10.81], [-7.79, 6.31, 11.41], [3.11, 8.21, 12.19], [-1.54, 10.09, 12.97], [-6.21, 5.45, 13.58], [1.57, 7.72, 14.19], [0.0, 9.6, 14.97], [1.54, 11.5, 15.77], [0.0, 13.76, 16.36], [-1.57, 9.1, 16.94], [3.11, 11.0, 17.74], [-4.65, 5.97, 18.52], [-0.0, 8.24, 19.13], [1.57, 10.51, 19.74], [0.0, 12.39, 20.52], [-1.57, 7.38, 21.32], [3.11, 9.64, 21.91], [-4.67, 4.98, 22.49], [-6.18, 6.93, 23.3], [1.55, 8.76, 23.99], [0.12, 11.12, 24.62], [-7.81, 6.57, 25.27], [3.15, 8.37, 25.97], [-1.26, 10.19, 26.88], [-6.13, 5.85, 27.39], [1.31, 8.07, 27.71], [3.39, 5.9, 7.75], [-7.27, 7.3, 6.89], [-2.5, 9.01, 8.45], [-1.69, 11.76, 8.76], [5.99, 6.87, 9.28], [-4.7, 8.65, 10.19], [3.13, 4.05, 10.81], [4.64, 6.31, 11.41], [-3.11, 8.21, 12.19], [1.57, 3.18, 12.97], [6.21, 5.45, 13.58], [-4.65, 7.72, 14.19], [3.11, 2.69, 14.97], [4.65, 4.58, 15.77], [3.11, 6.84, 16.36], [1.54, 2.19, 16.94], [-3.11, 11.0, 17.74], [7.78, 5.97, 18.52], [-6.21, 8.24, 19.13], [4.67, 3.6, 19.74], [3.11, 5.48, 20.52], [-7.78, 7.38, 21.32], [-3.11, 9.64, 21.91], [-1.57, 11.9, 22.49], [6.16, 6.84, 23.34], [-4.6, 8.81, 24.09], [2.95, 4.04, 24.8], [4.56, 6.33, 25.3], [-2.82, 8.37, 25.93], [1.54, 3.27, 27.16], [6.38, 5.46, 27.27], [-4.42, 7.95, 27.86], [-2.83, 5.9, 7.75], [5.16, 7.3, 6.89], [0.6, 2.09, 8.45], [1.41, 4.84, 8.76], [-0.22, 6.87, 9.28], [-1.6, 1.74, 10.19], [-3.08, 4.05, 10.81], [-1.57, 6.31, 11.41], [-0.0, 1.29, 12.19], [4.67, 10.09, 12.97], [0.0, 5.45, 13.58], [7.78, 7.72, 14.19], [-3.11, 2.69, 14.97], [-1.57, 4.58, 15.77], [-3.11, 6.84, 16.36], [4.65, 9.1, 16.94], [-0.0, 4.09, 17.74], [1.57, 5.97, 18.52], [6.21, 8.24, 19.13], [-1.54, 3.6, 19.74], [-3.11, 5.48, 20.52], [4.65, 7.38, 21.32], [-0.0, 2.72, 21.91], [1.54, 4.98, 22.49], [-0.02, 6.84, 23.3], [-1.58, 1.86, 24.05], [-3.16, 4.12, 24.73], [-1.5, 6.29, 25.3], [-0.07, 1.55, 26.13], [4.49, 10.31, 26.95], [-0.01, 5.53, 27.66], [7.33, 7.96, 27.87], [1.77, 3.96, 53.59], [-2.89, 6.15, 53.59], [-0.57, 1.6, 52.39], [-5.22, 8.51, 52.39], [1.76, 5.93, 51.62], [-2.89, 11.1, 51.62], [-2.89, 7.58, 49.88], [1.77, 2.54, 49.88], [4.09, 5.06, 48.9], [-0.57, 5.06, 48.87], [-2.92, 9.48, 47.84], [1.79, 7.55, 47.84], [1.8, 4.1, 46.24], [-2.92, 6.02, 46.24], [-0.57, 8.52, 45.25], [4.1, 8.52, 45.21], [1.74, 6.02, 44.22], [-2.87, 4.1, 44.22], [-2.86, 7.55, 42.62], [1.74, 2.56, 42.62], [4.09, 5.06, 41.63], [-0.56, 5.06, 41.59], [-2.92, 2.56, 40.6], [1.79, 7.55, 40.6], [1.8, 4.1, 39.0], [-2.92, 6.02, 39.0], [-0.57, 8.52, 38.01], [4.1, 8.52, 37.97], [1.74, 6.02, 36.97], [-2.87, 4.1, 36.97], [-2.86, 7.55, 35.38], [1.74, 2.56, 35.38], [4.06, 5.18, 34.36], [-0.52, 5.13, 34.34], [-2.86, 2.59, 33.32], [1.74, 7.83, 33.07], [1.81, 3.98, 31.98], [-2.6, 6.13, 31.65], [-0.5, 1.68, 30.85], [4.26, 8.46, 30.02], [1.71, 6.1, 30.19], [-2.18, 4.53, 29.41], [1.77, 10.88, 53.59], [6.43, 6.15, 53.59], [-0.57, 8.52, 52.39], [4.1, 8.51, 52.39], [-7.56, 5.93, 51.62], [-2.89, 4.19, 51.62], [6.43, 7.58, 49.88], [1.77, 9.45, 49.88], [-5.23, 5.06, 48.9], [-0.57, 11.97, 48.87], [-2.92, 2.56, 47.84], [-7.53, 7.55, 47.84], [1.8, 11.01, 46.24], [6.4, 6.02, 46.24], [-0.57, 1.6, 45.25], [-5.22, 8.52, 45.21], [-7.58, 6.02, 44.22], [-2.87, 11.01, 44.22], [6.46, 7.55, 42.62], [1.74, 9.48, 42.62], [-5.23, 5.06, 41.63], [-0.56, 11.97, 41.59], [-2.92, 9.48, 40.6], [-7.53, 7.55, 40.6], [1.8, 11.01, 39.0], [6.4, 6.02, 39.0], [-0.57, 1.6, 38.01], [-5.22, 8.52, 37.97], [-7.58, 6.02, 36.97], [-2.87, 11.01, 36.97], [6.46, 7.55, 35.38], [1.74, 9.48, 35.38], [-5.23, 4.96, 34.37], [-0.58, 11.89, 34.38], [-2.94, 9.54, 33.37], [-7.62, 7.42, 33.47], [1.9, 10.61, 31.5], [6.3, 6.2, 31.73], [-0.84, 8.86, 30.33], [-5.34, 8.35, 31.05], [-7.71, 5.99, 29.72], [5.62, 4.28, 29.8]], "relaxed_positions_A": [[0.28, 12.81, 7.75], [-1.06, 7.3, 6.89], [3.71, 9.01, 8.45], [-4.8, 4.84, 8.76], [-6.44, 6.87, 9.28], [1.51, 8.65, 10.19], [0.03, 10.96, 10.81], [-7.79, 6.31, 11.41], [3.11, 8.21, 12.19], [-1.54, 10.09, 12.97], [-6.21, 5.45, 13.58], [1.57, 7.72, 14.19], [0.0, 9.6, 14.97], [1.54, 11.5, 15.77], [0.0, 13.76, 16.36], [-1.57, 9.1, 16.94], [3.11, 11.0, 17.74], [-4.65, 5.97, 18.52], [0.0, 8.24, 19.13], [1.57, 10.51, 19.74], [0.0, 12.39, 20.52], [-1.57, 7.38, 21.32], [3.11, 9.64, 21.91], [-4.67, 4.98, 22.49], [-6.18, 6.93, 23.3], [1.55, 8.77, 24.0], [0.13, 11.12, 24.61], [-7.8, 6.57, 25.28], [3.17, 8.38, 25.94], [-1.26, 10.19, 26.88], [-6.12, 5.85, 27.39], [1.32, 8.09, 27.7], [3.39, 5.9, 7.75], [-7.27, 7.3, 6.89], [-2.5, 9.01, 8.45], [-1.69, 11.76, 8.76], [5.99, 6.87, 9.28], [-4.7, 8.65, 10.19], [3.13, 4.05, 10.81], [4.64, 6.31, 11.41], [-3.11, 8.21, 12.19], [1.57, 3.18, 12.97], [6.21, 5.45, 13.58], [-4.65, 7.72, 14.19], [3.11, 2.69, 14.97], [4.65, 4.58, 15.77], [3.11, 6.84, 16.36], [1.54, 2.19, 16.94], [-3.11, 11.0, 17.74], [7.78, 5.97, 18.52], [-6.21, 8.24, 19.13], [4.67, 3.6, 19.74], [3.11, 5.48, 20.52], [-7.78, 7.38, 21.32], [-3.11, 9.64, 21.91], [-1.57, 11.9, 22.49], [6.16, 6.85, 23.34], [-4.61, 8.82, 24.09], [2.92, 4.03, 24.8], [4.54, 6.33, 25.29], [-2.82, 8.37, 25.9], [1.53, 3.26, 27.18], [6.37, 5.45, 27.25], [-4.38, 7.93, 27.87], [-2.83, 5.9, 7.75], [5.16, 7.3, 6.89], [0.6, 2.09, 8.45], [1.41, 4.84, 8.76], [-0.22, 6.87, 9.28], [-1.6, 1.74, 10.19], [-3.08, 4.05, 10.81], [-1.57, 6.31, 11.41], [0.0, 1.29, 12.19], [4.67, 10.09, 12.97], [0.0, 5.45, 13.58], [7.78, 7.72, 14.19], [-3.11, 2.69, 14.97], [-1.57, 4.58, 15.77], [-3.11, 6.84, 16.36], [4.65, 9.1, 16.94], [0.0, 4.09, 17.74], [1.57, 5.97, 18.52], [6.21, 8.24, 19.13], [-1.54, 3.6, 19.74], [-3.11, 5.48, 20.52], [4.65, 7.38, 21.32], [0.0, 2.72, 21.91], [1.54, 4.98, 22.49], [-0.01, 6.85, 23.29], [-1.58, 1.86, 24.06], [-3.15, 4.12, 24.72], [-1.5, 6.3, 25.29], [-0.05, 1.55, 26.13], [4.51, 10.31, 26.94], [-0.02, 5.56, 27.64], [7.34, 7.94, 27.86], [1.78, 3.95, 53.61], [-2.88, 6.14, 53.61], [-0.56, 1.59, 52.41], [-5.22, 8.5, 52.4], [1.76, 5.92, 51.63], [-2.89, 11.09, 51.64], [-2.88, 7.57, 49.89], [1.78, 2.53, 49.89], [4.1, 5.05, 48.92], [-0.56, 5.05, 48.89], [-2.92, 9.46, 47.86], [1.79, 7.54, 47.86], [1.8, 4.09, 46.26], [-2.91, 6.01, 46.26], [-0.56, 8.5, 45.27], [4.1, 8.5, 45.23], [1.74, 6.01, 44.23], [-2.87, 4.08, 44.24], [-2.86, 7.54, 42.64], [1.75, 2.55, 42.64], [4.1, 5.05, 41.64], [-0.56, 5.05, 41.61], [-2.92, 2.55, 40.61], [1.79, 7.54, 40.61], [1.8, 4.09, 39.01], [-2.91, 6.01, 39.01], [-0.56, 8.5, 38.02], [4.1, 8.5, 37.98], [1.74, 6.01, 36.99], [-2.87, 4.08, 36.99], [-2.86, 7.54, 35.39], [1.75, 2.55, 35.39], [4.06, 5.18, 34.35], [-0.5, 5.13, 34.33], [-2.83, 2.6, 33.36], [1.75, 7.84, 33.04], [1.82, 3.96, 32.0], [-2.61, 6.1, 31.68], [-0.5, 1.69, 30.84], [4.25, 8.43, 29.97], [1.7, 6.09, 30.2], [-2.22, 4.51, 29.43], [1.78, 10.87, 53.61], [6.44, 6.14, 53.61], [-0.56, 8.51, 52.41], [4.1, 8.5, 52.4], [-7.56, 5.92, 51.63], [-2.89, 4.17, 51.64], [6.44, 7.57, 49.89], [1.78, 9.44, 49.89], [-5.22, 5.05, 48.92], [-0.56, 11.96, 48.89], [-2.92, 2.55, 47.86], [-7.53, 7.54, 47.86], [1.8, 11.0, 46.26], [6.41, 6.01, 46.26], [-0.56, 1.59, 45.27], [-5.22, 8.5, 45.23], [-7.58, 6.01, 44.23], [-2.87, 11.0, 44.24], [6.46, 7.54, 42.64], [1.75, 9.46, 42.64], [-5.22, 5.05, 41.64], [-0.56, 11.96, 41.61], [-2.92, 9.46, 40.61], [-7.53, 7.54, 40.61], [1.8, 11.0, 39.01], [6.41, 6.01, 39.01], [-0.56, 1.59, 38.02], [-5.22, 8.5, 37.98], [-7.58, 6.01, 36.99], [-2.87, 11.0, 36.99], [6.46, 7.54, 35.39], [1.75, 9.46, 35.39], [-5.23, 4.94, 34.37], [-0.57, 11.86, 34.38], [-2.96, 9.53, 33.39], [-7.63, 7.42, 33.47], [1.91, 10.62, 31.49], [6.31, 6.15, 31.73], [-0.83, 8.84, 30.31], [-5.35, 8.32, 31.03], [-7.76, 5.98, 29.7], [5.59, 4.27, 29.8]], "largest_force_eV_per_A": 0.035}, "run_times": ["structure search with the learned potential PET-MAD and D3 (180 atoms): 435 s on 16 vCPUs (AMD EPYC).", "r²SCAN+rVV10 potentials and edges of a bulk crystal in our DFT code, 2 runs (6 to 8 atoms): 8 to 13 s each on 16 vCPUs (AMD EPYC, Intel Xeon).", "HSE06 band edges of a bulk crystal in our DFT code, 2 runs (6 to 8 atoms): 22 to 25 s each on 16 vCPUs (AMD EPYC, Intel Xeon).", "r²SCAN+rVV10 relaxation of a slab in our DFT code, 5 runs (84 to 180 atoms): 166 to 1,128 s each on 16 vCPUs (AMD EPYC, Intel Xeon).", "r²SCAN+rVV10 single point of a slab in our DFT code, 5 runs (84 to 180 atoms): 77 to 501 s each on 16 vCPUs (AMD EPYC)."]}